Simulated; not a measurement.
{"material": "P6₃/m Nb₃Te₄(10-10) on I4₁/a SrAu₂O₄(112)", "family": "metals on semiconductors and insulators", "design": {"substrate": "SrAu2O4", "film": "Nb3Te4", "fit": 1}, "method": "One abrupt interface between two stoichiometric slabs in vacuum, at 0 K, with the film strained to the substrate. Indices are on the axes of each space group's standard setting. Each crystal was relaxed beforehand in r²SCAN+rVV10 in VASP. The learned potential PET-MAD ranked its faces and endings, and with D3 chose the arrangement, and but for magnetic metals and some other magnets set the film's thinning and inner displacements and each slab's far face, which DFT holds as they are. r²SCAN+rVV10 in our DFT code (PAW, 480 eV, dipole correction) relaxed up to 6 Å on each side of the interface, and the same atoms of each slab alone, for up to three pairs of endings. The values are those of the pair with the highest work of separation less the cost of its two cuts, which is the potential's less what the bare slabs gain in DFT. Band edges are those of the unstrained bulk crystals in HSE06, plus any spin–orbit shift from r²SCAN in VASP, lined up by the atoms' potentials in each slab's middle, and followed to the interface along any field there.", "check_against_measurements": {"summary": "The barriers were compared with published measurements on 249 pairs, whatever face was measured and with a pair's two barriers related by its measured gap, and were 0.45 eV off for electrons and 0.53 for holes (root mean square), with the largest misses on wide gaps. Their differences between two substrates under one metal beat predicting none, though for electrons only narrowly without the gaps of over 5 eV, but those between two metals on one substrate didn't: they were 0.44 eV off against 0.38, though 70% of those measured at 0.2 eV or more had the right sign. The works were compared with those of 62 pairs, mostly from liquid drops on ceramics or glass and then raised by 28% (the median by which the solid metals' calculated surface energies exceed their liquids' measured surface tensions), and were 0.76 J/m² too high on average, most of all on nitrides, SiC and diamond, and their differences were worse than predicting none (1.04 against 0.54 J/m²). The dipole is unchecked. Where two metals' barriers were calculated to differ by 0.65 eV or more, the measured difference was typically a third of that, so a ranking of metals is the calculation's, and may not hold in real contacts. The 25 electron barriers that were calculated at 0.6 eV or less, with 1.5 eV or more for holes, were 0.5 eV too low on average. About a fifth of the library was added after this comparison: most of its magnets, ordered alloys and semimetals, every crystal of over 24 atoms, and those with Pr, Nd or a noble gas. Eleven electron barriers with those metals, seven of them Cr's, were then 0.77 eV off, or 0.43 without Cr on BN, which was 2.2 eV too low. Three more were stopped unfinished.", "properties": {"electron barrier": {"bar": "missed, with an error in a change of substrate of 0.63 eV, against a bar of 0.40 and 1.31 for predicting no change", "least_change_taken_as_resolved": "0.65 eV"}, "hole barrier": {"bar": "missed, with an error in a change of substrate of 0.80 eV, against a bar of 0.40 and 1.71 for predicting no change", "least_change_taken_as_resolved": "0.8 eV"}}, "failed": {"a barrier's change between two metals on one substrate": "an error of 0.44 eV, against a bar of 0.40 and 0.38 for predicting no change", "work of separation": "an error in a change of 1.04 J/m², against a bar of 0.45 and 0.54 for predicting no change"}}, "known_limit": "Against measurements of liquid metals on crystals with a gap, this method's works of separation did worse than predicting no change. They are those of ideal, clean faces, and can be many times the measured ones, above all on diamond, SiC and nitrides. Our DFT code often warns that a k-mesh, which is shifted off Γ, lacks the crystal's symmetry. For 107 bulk crystals with that warning, the HSE06 gaps were within 0.1 eV of VASP's. Its effect on the slabs is untested.", "warnings": ["Nothing tests how far the two crystals would react in time, or whether this interface could be grown. Other faces, endings or oxygen contents can give very different values."], "caution": "Some of these results are doubtful; see the notes after them.", "substrate": {"formula": "SrAu2O4", "space_group": "I4_1/a", "lattice_lengths_A": [6.176, 6.176, 10.201], "face": "(112)", "cells_in_the_ending": 1, "outer_planes_before_relaxing": "AuO, O at 0.5 Å, O at 0.9 Å, Sr₂Au₂O₂ at 1.7 Å (the cut goes through a plane of Au₂O₂, and leaves it partly filled, with AuO)", "on_the_relaxed_bare_face": "each element's outermost atom lies at a depth of 0.0 Å for O, 0.5 Å for Au and 1.6 Å for Sr", "hse06_gap_eV": 3.13, "r2scan_rvv10_gap_without_spin_orbit_coupling_eV": 1.93, "spin_orbit_coupling_included": true, "bare_ionisation_energy_eV": 7.58, "bare_electron_affinity_eV": 4.45}, "film": {"formula": "Nb3Te4", "space_group": "P6_3/m", "lattice_lengths_A": [10.752, 10.752, 3.648], "face": "(10-10)", "cells_in_the_ending": 1, "outer_planes_before_relaxing": "Nb, Te at 0.3 Å, Te at 1.5 Å, Nb at 1.9 Å", "on_the_relaxed_bare_face": "each element's outermost atom lies at a depth of 0.0 Å for Nb and 0.0 Å for Te", "note": "The lattice lengths are the unstrained crystal's, and the bare levels the strained film's.", "bare_work_function_eV": 3.7}, "fit": "3 cells of Nb₃Te₄(10-10) on 2 of SrAu₂O₄(112), with [1-21-3] along [1-31], in 117.3 Å² and 252 atoms; the film is strained by +3.9% and −4.1% in the plane and +0.3% along its normal", "values": {"electron_barrier_eV": 1.39, "hole_barrier_eV": 1.74, "work_of_separation_J_per_m2": 2.98, "shortest_distance_across_A": 1.77, "interface_dipole_eV": -2.14}, "standard_errors": {"electron_barrier_eV": 0.09, "hole_barrier_eV": 0.09, "interface_dipole_eV": 0.09}, "definitions": {"electron_barrier_eV": "The substrate's conduction edge less the Fermi level.", "hole_barrier_eV": "The Fermi level less the substrate's valence edge.", "work_of_separation_J_per_m2": "The energy to part the interface into two relaxed slabs, with the film still strained.", "shortest_distance_across_A": "The shortest distance between an atom of the substrate and one of the film.", "interface_dipole_eV": "How far joining raises the film's levels against the substrate's, from where a common vacuum level puts them.", "standard_errors": "Rough allowances for tied endings, a field in a slab, charge in r²SCAN's bands or a semimetal's gap on the k-mesh. They aren't statistical, and leave out the method's own error."}, "search": ["the learned potential PET-MAD, with D3's dispersion, relaxed 64 placings of 2 pairs of endings, and has a work of separation of 2.59 J/m² for this one", "SrAu₂O₄ ends, before relaxing and in one cell of its face, in AuO, O at 0.5 Å, O at 0.9 Å, Sr₂Au₂O₂ at 1.7 Å (the cut goes through a plane of Au₂O₂, and leaves it partly filled, with AuO)", "Nb₃Te₄ ends, before relaxing and in one cell of its face, in Nb, Te at 0.3 Å, Te at 1.5 Å, Nb at 1.9 Å"], "other_endings": [], "bonding": "shortest distance across 1.77 Å (Nb–O, the film's atom first); contacts within 1.17 times their covalent radii and 0.7 Å of both atoms' shortest: Nb–O 9.4 per nm² at 1.77–2.15 Å, Te–O 0.9 per nm² at 2.01 Å, Te–Au 1.7 per nm² at 2.62–2.63 Å, Nb–Au 0.9 per nm² at 2.99 Å", "structure": {"cell_A": [[6.714, 8.734, 0.0], [-6.714, 8.734, 0.0], [0.0, 0.0, 51.2]], "symbols": "Au O O O O Sr Sr Au Au O O O O Au Au O O O O Sr Sr Au Au O O O O Au Au O O O O Sr Sr Au Au O O O O Au Au O O O O Sr Sr Au Au O O O O Au Au O O O O Sr Sr Au Au O O O O Au Au O O O O Sr Sr Au Au O O O O Au Au O O O O Sr Sr Au Au O O O O Au Au O O O O Sr Sr Au Au O O O O Au Au O O O O Sr Sr Au Au O O O O Au Au O O O O Sr Sr Au Au O O O O Au Au O O O O Sr Sr Au Au O O O O Au Au O O O O Sr Sr Au Au O O O O Au Te Te Te Nb Nb Nb Nb Te Te Te Nb Te Te Nb Te Te Te Nb Nb Nb Nb Te Te Te Nb Te Te Nb Te Te Te Nb Nb Nb Nb Te Te Te Nb Te Te Nb Te Te Te Nb Nb Nb Nb Te Te Te Nb Te Te Nb Te Te Te Nb Nb Nb Nb Te Te Te Nb Te Te Nb Te Te Te Nb Nb Nb Nb Te Te Te Nb Te Te Nb", "substrate_atoms": 168, "positions_from_the_learned_potential_A": [[2.61, 5.67, 6.94], [-2.94, 12.85, 6.63], [-2.19, 9.26, 7.26], [-0.67, 15.46, 7.48], [1.69, 4.52, 8.26], [-4.07, 10.82, 8.06], [-0.92, 13.02, 8.12], [1.0, 7.52, 8.17], [4.37, 7.58, 8.18], [0.13, 10.7, 8.42], [2.68, 8.35, 8.93], [4.19, 5.89, 9.36], [-2.18, 11.51, 9.74], [-0.97, 9.91, 9.84], [2.31, 5.42, 9.95], [0.12, 8.26, 9.96], [0.45, 4.97, 10.5], [-4.64, 11.23, 10.77], [-2.04, 9.08, 11.38], [-1.27, 15.34, 11.46], [-4.62, 8.76, 11.46], [-2.96, 12.01, 11.51], [0.39, 3.28, 11.54], [2.84, 6.27, 11.67], [-1.29, 12.8, 12.29], [0.32, 1.6, 12.63], [0.7, 7.13, 13.08], [1.81, 5.46, 13.18], [-1.55, 9.83, 13.18], [-3.8, 12.52, 13.28], [-3.41, 9.32, 13.73], [4.91, 6.85, 14.07], [0.79, 4.66, 14.72], [1.55, 2.18, 14.84], [-1.81, 13.1, 14.84], [-0.13, 16.38, 14.84], [3.23, 7.64, 14.84], [-1.05, 10.62, 14.96], [1.55, 8.44, 15.61], [3.16, 5.97, 15.95], [-3.17, 11.5, 16.4], [-2.06, 9.83, 16.5], [1.29, 5.46, 16.5], [5.76, 8.15, 16.6], [-0.57, 13.68, 17.05], [1.03, 2.48, 17.39], [-3.08, 9.03, 18.04], [4.39, 6.55, 18.16], [-5.68, 8.73, 18.16], [-4.0, 12.01, 18.16], [-0.64, 12.01, 18.16], [1.79, 6.25, 18.27], [-2.32, 12.8, 18.92], [-0.72, 10.33, 19.27], [-0.33, 15.87, 19.71], [0.78, 5.46, 19.81], [-2.58, 9.83, 19.81], [1.88, 3.78, 19.91], [-4.45, 9.32, 20.36], [3.87, 6.85, 20.7], [-0.31, 13.43, 21.3], [0.53, 2.26, 21.43], [-2.83, 13.1, 21.51], [5.52, 7.61, 21.45], [2.21, 7.66, 21.47], [-2.1, 10.68, 21.6], [0.53, 8.48, 22.21], [2.19, 5.98, 22.59], [-4.31, 11.57, 23.08], [-3.15, 9.94, 23.14], [0.32, 5.55, 23.11], [4.63, 8.03, 23.23], [-1.53, 13.45, 23.98], [0.07, 11.17, 24.49], [-4.31, 9.04, 24.53], [3.26, 6.47, 24.77], [6.69, 8.74, 24.31], [1.65, 3.28, 25.05], [-1.68, 11.84, 25.17], [0.77, 6.38, 24.87], [-3.36, 12.75, 25.78], [-1.85, 9.97, 26.19], [5.43, 8.95, 26.33], [-4.77, 9.62, 26.54], [-4.1, 5.67, 6.94], [-2.94, 4.12, 6.63], [4.52, 9.26, 7.26], [-0.67, 6.73, 7.48], [1.69, 13.26, 8.26], [2.65, 10.82, 8.06], [-0.92, 4.29, 8.12], [-5.71, 7.52, 8.17], [-2.35, 7.58, 8.18], [0.13, 1.97, 8.42], [-4.04, 8.35, 8.93], [-2.52, 5.89, 9.36], [4.53, 11.51, 9.74], [5.75, 9.91, 9.84], [2.31, 14.15, 9.95], [0.12, 17.0, 9.96], [0.45, 13.71, 10.5], [2.07, 11.23, 10.77], [4.68, 9.08, 11.38], [-1.27, 6.61, 11.46], [2.1, 8.76, 11.46], [3.75, 12.01, 11.51], [0.39, 12.01, 11.54], [-3.88, 6.27, 11.67], [-1.29, 4.07, 12.29], [0.32, 10.33, 12.63], [0.7, 15.87, 13.08], [1.81, 14.19, 13.18], [5.17, 9.83, 13.18], [2.92, 12.52, 13.28], [3.3, 9.32, 13.73], [-1.81, 6.85, 14.07], [0.79, 13.4, 14.72], [1.55, 10.92, 14.84], [-1.81, 4.37, 14.84], [-0.13, 7.64, 14.84], [-3.48, 7.64, 14.84], [-1.05, 1.89, 14.96], [-5.16, 8.44, 15.61], [-3.56, 5.97, 15.95], [3.54, 11.5, 16.4], [4.65, 9.83, 16.5], [1.29, 14.19, 16.5], [-0.96, 8.15, 16.6], [-0.57, 4.95, 17.05], [1.03, 11.21, 17.39], [3.63, 9.03, 18.04], [-2.32, 6.55, 18.16], [1.03, 8.73, 18.16], [2.71, 12.01, 18.16], [-0.64, 3.28, 18.16], [1.79, 14.99, 18.27], [-2.32, 4.07, 18.92], [-0.72, 1.6, 19.27], [-0.33, 7.13, 19.71], [0.78, 14.19, 19.81], [4.13, 9.83, 19.81], [1.88, 12.52, 19.91], [2.27, 9.32, 20.36], [-2.84, 6.85, 20.7], [-0.21, 4.67, 21.35], [0.56, 10.97, 21.53], [-2.87, 4.3, 21.46], [-1.16, 7.69, 21.45], [-4.54, 7.62, 21.43], [4.67, 10.53, 21.64], [-6.22, 8.48, 22.04], [2.09, 14.71, 22.64], [2.55, 11.47, 22.97], [3.6, 9.83, 23.2], [0.3, 13.97, 23.3], [-1.93, 8.33, 23.22], [-1.61, 5.16, 23.48], [-0.12, 2.58, 24.31], [2.6, 9.1, 24.85], [-3.32, 6.81, 24.5], [0.11, 8.73, 24.74], [1.62, 12.28, 25.14], [-1.66, 3.73, 24.85], [0.64, 15.49, 25.8], [-3.36, 4.62, 25.58], [-1.68, 3.09, 26.76], [-3.58, 6.66, 27.28], [2.77, 10.15, 26.65], [3.7, 9.03, 44.57], [-1.31, 3.47, 44.28], [1.94, 5.76, 44.06], [1.47, 3.14, 43.33], [2.07, 10.12, 42.6], [5.29, 9.97, 42.49], [1.27, 5.2, 41.37], [0.75, 2.52, 40.78], [-2.47, 13.69, 40.91], [3.63, 11.04, 40.5], [1.52, 9.75, 38.76], [1.48, 5.26, 38.43], [3.79, 9.14, 37.22], [-2.96, 13.39, 36.89], [1.59, 3.3, 35.27], [0.94, 9.37, 34.74], [-2.3, 3.06, 34.68], [3.9, 9.13, 34.21], [-0.02, 4.39, 33.26], [3.05, 4.18, 33.06], [3.63, 11.09, 32.08], [3.12, 8.42, 31.63], [-0.08, 2.08, 31.52], [1.43, 5.29, 31.04], [-0.82, 4.0, 29.57], [3.67, 10.96, 29.09], [1.47, 3.52, 27.93], [-0.74, 1.5, 27.43], [-0.78, 14.85, 44.57], [-5.79, 9.29, 44.28], [-2.54, 11.59, 44.06], [-3.01, 8.96, 43.33], [4.31, 7.2, 42.6], [0.81, 15.79, 42.49], [-3.2, 11.02, 41.37], [-3.73, 8.35, 40.78], [-0.24, 10.78, 40.91], [5.87, 8.13, 40.5], [3.76, 6.83, 38.76], [-3.0, 11.08, 38.43], [-0.69, 14.96, 37.22], [-0.73, 10.47, 36.89], [-2.89, 9.12, 35.27], [3.18, 6.46, 34.74], [-0.07, 0.15, 34.68], [-0.58, 14.95, 34.21], [-4.49, 10.22, 33.26], [-1.43, 10.0, 33.06], [5.87, 8.17, 32.12], [-1.39, 14.25, 31.62], [-4.58, 7.95, 31.52], [-3.05, 11.11, 31.07], [-5.03, 9.76, 29.25], [6.04, 8.08, 29.21], [-2.27, 9.67, 28.2], [-5.44, 7.18, 27.4], [1.46, 11.94, 44.57], [-3.55, 6.38, 44.28], [-0.3, 8.67, 44.06], [-0.77, 6.05, 43.33], [-0.17, 13.03, 42.6], [3.05, 12.88, 42.49], [-0.96, 8.11, 41.37], [-1.49, 5.44, 40.78], [2.0, 7.87, 40.91], [1.39, 13.95, 40.5], [-0.72, 12.66, 38.76], [-0.76, 8.17, 38.43], [1.55, 12.05, 37.22], [1.51, 7.56, 36.89], [-0.65, 6.21, 35.27], [-1.3, 12.29, 34.74], [-4.54, 5.97, 34.68], [1.66, 12.04, 34.21], [-2.26, 7.3, 33.26], [0.81, 7.09, 33.06], [1.35, 14.01, 32.12], [0.86, 11.33, 31.65], [-2.44, 5.07, 31.56], [-0.8, 8.18, 31.04], [-2.92, 6.9, 29.33], [1.46, 13.78, 29.16], [-0.67, 6.18, 27.89], [-2.95, 4.63, 27.55]], "relaxed_positions_A": [[2.61, 5.67, 6.94], [-2.94, 12.85, 6.63], [-2.19, 9.26, 7.26], [-0.67, 15.46, 7.48], [1.69, 4.52, 8.26], [-4.07, 10.82, 8.06], [-0.92, 13.02, 8.12], [1.0, 7.52, 8.17], [4.37, 7.58, 8.18], [0.13, 10.7, 8.42], [2.68, 8.35, 8.93], [4.19, 5.89, 9.36], [-2.18, 11.51, 9.74], [-0.97, 9.91, 9.84], [2.31, 5.42, 9.95], [0.12, 8.26, 9.96], [0.45, 4.97, 10.5], [-4.64, 11.23, 10.77], [-2.04, 9.08, 11.38], [-1.27, 15.34, 11.46], [-4.62, 8.76, 11.46], [-2.96, 12.01, 11.51], [0.39, 3.28, 11.54], [2.84, 6.27, 11.67], [-1.29, 12.8, 12.29], [0.32, 1.6, 12.63], [0.7, 7.13, 13.08], [1.81, 5.46, 13.18], [-1.55, 9.83, 13.18], [-3.8, 12.52, 13.28], [-3.41, 9.32, 13.73], [4.91, 6.85, 14.07], [0.79, 4.66, 14.72], [1.55, 2.18, 14.84], [-1.81, 13.1, 14.84], [-0.13, 16.38, 14.84], [3.23, 7.64, 14.84], [-1.05, 10.62, 14.96], [1.55, 8.44, 15.61], [3.16, 5.97, 15.95], [-3.17, 11.5, 16.4], [-2.06, 9.83, 16.5], [1.29, 5.46, 16.5], [5.76, 8.15, 16.6], [-0.57, 13.68, 17.05], [1.03, 2.48, 17.39], [-3.08, 9.03, 18.04], [4.39, 6.55, 18.16], [-5.68, 8.73, 18.16], [-4.0, 12.01, 18.16], [-0.64, 12.01, 18.16], [1.79, 6.25, 18.27], [-2.32, 12.8, 18.92], [-0.72, 10.33, 19.27], [-0.33, 15.87, 19.71], [0.78, 5.46, 19.81], [-2.58, 9.83, 19.81], [1.88, 3.78, 19.91], [-4.45, 9.32, 20.36], [3.87, 6.85, 20.7], [-0.32, 13.4, 21.27], [0.54, 2.25, 21.38], [-2.86, 13.08, 21.49], [5.54, 7.62, 21.44], [2.21, 7.66, 21.46], [-2.18, 10.66, 21.63], [0.53, 8.49, 22.18], [2.16, 5.97, 22.55], [-4.49, 11.35, 23.3], [-3.18, 9.84, 23.21], [0.29, 5.56, 23.12], [4.73, 8.09, 23.24], [-1.58, 13.6, 23.77], [-0.01, 11.23, 24.14], [-4.13, 8.9, 24.71], [3.23, 6.51, 24.68], [6.93, 8.47, 24.33], [1.78, 3.03, 25.39], [-1.67, 12.0, 24.94], [0.76, 6.45, 24.83], [-3.31, 12.88, 25.63], [-1.84, 10.26, 26.03], [6.02, 8.3, 26.56], [-4.15, 9.3, 26.84], [-4.1, 5.67, 6.94], [-2.94, 4.12, 6.63], [4.52, 9.26, 7.26], [-0.67, 6.73, 7.48], [1.69, 13.26, 8.26], [2.65, 10.82, 8.06], [-0.92, 4.29, 8.12], [-5.71, 7.52, 8.17], [-2.35, 7.58, 8.18], [0.13, 1.97, 8.42], [-4.04, 8.35, 8.93], [-2.52, 5.89, 9.36], [4.53, 11.51, 9.74], [5.75, 9.91, 9.84], [2.31, 14.15, 9.95], [0.12, 17.0, 9.96], [0.45, 13.71, 10.5], [2.07, 11.23, 10.77], [4.68, 9.08, 11.38], [-1.27, 6.61, 11.46], [2.1, 8.76, 11.46], [3.75, 12.01, 11.51], [0.39, 12.01, 11.54], [-3.88, 6.27, 11.67], [-1.29, 4.07, 12.29], [0.32, 10.33, 12.63], [0.7, 15.87, 13.08], [1.81, 14.19, 13.18], [5.17, 9.83, 13.18], [2.92, 12.52, 13.28], [3.3, 9.32, 13.73], [-1.81, 6.85, 14.07], [0.79, 13.4, 14.72], [1.55, 10.92, 14.84], [-1.81, 4.37, 14.84], [-0.13, 7.64, 14.84], [-3.48, 7.64, 14.84], [-1.05, 1.89, 14.96], [-5.16, 8.44, 15.61], [-3.56, 5.97, 15.95], [3.54, 11.5, 16.4], [4.65, 9.83, 16.5], [1.29, 14.19, 16.5], [-0.96, 8.15, 16.6], [-0.57, 4.95, 17.05], [1.03, 11.21, 17.39], [3.63, 9.03, 18.04], [-2.32, 6.55, 18.16], [1.03, 8.73, 18.16], [2.71, 12.01, 18.16], [-0.64, 3.28, 18.16], [1.79, 14.99, 18.27], [-2.32, 4.07, 18.92], [-0.72, 1.6, 19.27], [-0.33, 7.13, 19.71], [0.78, 14.19, 19.81], [4.13, 9.83, 19.81], [1.88, 12.52, 19.91], [2.27, 9.32, 20.36], [-2.84, 6.85, 20.7], [-0.23, 4.67, 21.36], [0.54, 10.97, 21.49], [-2.83, 4.32, 21.48], [-1.16, 7.67, 21.45], [-4.52, 7.64, 21.43], [4.69, 10.57, 21.61], [-6.21, 8.5, 22.02], [2.12, 14.75, 22.66], [2.57, 11.46, 23.0], [3.67, 9.85, 23.17], [0.3, 14.07, 23.21], [-1.93, 8.24, 23.22], [-1.61, 5.06, 23.64], [-0.03, 1.9, 25.49], [2.66, 9.07, 24.78], [-3.21, 6.6, 24.59], [0.11, 8.78, 24.65], [1.52, 12.19, 25.0], [-1.03, 3.39, 24.53], [1.14, 15.35, 25.78], [-3.72, 4.49, 25.96], [-1.57, 3.4, 27.33], [-3.91, 6.59, 28.08], [3.06, 9.91, 26.58], [3.34, 8.8, 44.46], [-1.67, 3.24, 44.17], [1.58, 5.53, 43.96], [1.1, 2.91, 43.22], [1.71, 9.88, 42.49], [4.92, 9.74, 42.39], [0.91, 4.97, 41.26], [0.39, 2.29, 40.67], [-2.83, 13.46, 40.8], [3.27, 10.81, 40.39], [1.16, 9.51, 38.66], [1.12, 5.03, 38.32], [3.43, 8.91, 37.12], [-3.33, 13.15, 36.79], [1.23, 3.07, 35.17], [0.58, 9.14, 34.63], [-2.67, 2.83, 34.57], [3.54, 8.9, 34.1], [-0.38, 4.16, 33.15], [2.69, 3.95, 32.95], [3.15, 10.88, 32.03], [2.71, 8.2, 31.54], [-0.61, 1.91, 31.52], [1.09, 5.04, 30.95], [-0.87, 3.57, 29.26], [3.3, 10.84, 29.02], [1.65, 3.48, 27.98], [-0.87, 1.4, 27.21], [-1.14, 14.62, 44.46], [-6.15, 9.06, 44.17], [-2.9, 11.35, 43.96], [-3.37, 8.73, 43.22], [3.95, 6.97, 42.49], [0.45, 15.56, 42.39], [-3.56, 10.79, 41.26], [-4.09, 8.12, 40.67], [-0.6, 10.55, 40.8], [5.51, 7.9, 40.39], [3.39, 6.6, 38.66], [-3.36, 10.85, 38.32], [-1.05, 14.73, 37.12], [-1.09, 10.24, 36.79], [-3.25, 8.89, 35.17], [2.82, 6.23, 34.63], [-0.43, -0.08, 34.57], [-0.94, 14.72, 34.1], [-4.86, 9.99, 33.15], [-1.79, 9.77, 32.95], [5.46, 7.96, 32.04], [-1.77, 14.03, 31.52], [-4.9, 7.73, 31.28], [-3.42, 10.84, 30.91], [-5.75, 9.86, 29.29], [5.49, 7.99, 29.24], [-1.14, 9.98, 27.9], [-5.86, 7.21, 27.43], [1.1, 11.71, 44.46], [-3.91, 6.15, 44.17], [-0.66, 8.44, 43.96], [-1.13, 5.82, 43.22], [-0.53, 12.8, 42.49], [2.69, 12.65, 42.39], [-1.32, 7.88, 41.26], [-1.85, 5.2, 40.67], [1.64, 7.64, 40.8], [1.03, 13.72, 40.39], [-1.08, 12.43, 38.66], [-1.12, 7.94, 38.32], [1.19, 11.82, 37.12], [1.15, 7.33, 36.79], [-1.01, 5.98, 35.17], [-1.66, 12.06, 34.63], [-4.9, 5.74, 34.57], [1.3, 11.81, 34.1], [-2.62, 7.07, 33.15], [0.45, 6.86, 32.95], [0.98, 13.8, 31.94], [0.44, 11.14, 31.53], [-2.76, 4.77, 31.31], [-1.11, 7.98, 30.99], [-2.97, 8.07, 28.89], [0.72, 13.45, 28.8], [-0.97, 6.3, 27.79], [-3.24, 4.62, 27.68]], "largest_force_eV_per_A": 0.034}, "notes_on_the_results": {"warnings": ["The slab of SrAu₂O₄ carries a field, by which its levels are put 0.57 eV lower at the interface than in its middle. The values are less sure for that.", "Alone, the slab of SrAu₂O₄ has states deep in its gap, as a face that isn't fully reconstructed does. Its bare levels, the dipole and the work may therefore be far from a real surface's, and so may the line-up where the crystals hardly bond.", "The joined cell has rearranged, moving an atom of O in SrAu₂O₄ by 3.1 Å and an atom of Te in Nb₃Te₄ by 2.4 Å, and another search could end elsewhere.", "The crystals have begun to react or mix, and the values include that. These atoms have lost at least half of their shortest bonds to their own crystal, and are bonded to the other: 1 O of SrAu₂O₄ (from Au to Te), 2 O of SrAu₂O₄ (from Sr to Nb), 2 Au of SrAu₂O₄ (from O to Nb), 3 O of SrAu₂O₄ (from Au to Nb), 1 Au of SrAu₂O₄ (from O to Te) and 1 Te of Nb₃Te₄ (from Nb to O)."]}, "run_times": ["structure search with the learned potential PET-MAD and D3 (252 atoms): 1,206 s on 16 vCPUs (AMD EPYC).", "r²SCAN+rVV10 potentials and edges of a bulk crystal in our DFT code (14 atoms): 7 s on 16 vCPUs (AMD EPYC).", "HSE06 band edges of a bulk crystal in our DFT code (14 atoms): 14 s on 16 vCPUs (AMD EPYC).", "r²SCAN+rVV10 relaxation of a slab in our DFT code, 5 runs (84 to 252 atoms): 232 to 3,996 s each on 16 vCPUs (AMD EPYC, Intel Xeon).", "r²SCAN+rVV10 single point of a slab in our DFT code (252 atoms): 801 s on 60 vCPUs (Intel Xeon).", "r²SCAN+rVV10 single point of a slab in our DFT code, 2 runs (84 to 168 atoms): 326 to 779 s each on 16 vCPUs (Intel Xeon)."]}